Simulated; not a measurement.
{"property": "segregation of a dopant, solute or vacancy to a planar fault", "host": "Re", "host_structure": "hcp", "fault": "I2 stacking fault on (0 0 0 1)", "guest": "interstitial H", "series": ["Interstitials at the I2 stacking fault on (0 0 0 1) in hcp Re"], "definition": "A segregation energy is that of the cell with the guest at a site, less that with it at the reference, 11.2 Å from the fault's middle. A negative one means that the fault binds the guest.", "method": "r²SCAN in our DFT code, with plane waves and PAW, in a fixed periodic cell of 144 sites, in which the faults lie 27 Å apart and the guest 9.6 Å from its images. The learned potential PET-MAD, which knows no charge, relaxed 12 starts, in the empty spheres near the fault and far from it. r²SCAN relaxed every atom from 6 starts, among them the potential's lowest forms, keeping each start's symmetry. The plane waves faded out smoothly about a cutoff of 510 eV, with Gaussian smearing of 0.2 eV, and energies are taken to zero width. It was relaxed on 4×4×1 k-points, and its energy is on 7×7×2. Our DFT code's search for lower electronic states ran on each final structure, on the coarser mesh, and included magnetic ones. PBEsol and RPBE repeated the main sites as single points on r²SCAN's structures, at 480 and 480 eV. The structures were scaled by 0.997 for PBEsol and 1.009 for RPBE, which brings the pure host to that functional's own volume. As one of a random few per cent, r²SCAN's single points were repeated in VASP 6.6.1, at 520 eV and from our DFT code's moments, on the coarser mesh and with our DFT code's change to the finer one added. There is no spin–orbit coupling, and no vibration or temperature. Neighbours are listed out to 3.34 Å, or to 1.22 times the nearest one's distance if that is more.", "known_errors": "These segregation energies haven't been checked against measurements. Wider or longer cells, or denser k-meshes, moved the energies of ten substitutional solutes in nonmagnetic elemental metals by 0.005 eV (5%) on average, and at most by 0.02. Larger cells weren't tried in compounds. A search with three times the starts and no symmetry changed one of 13 cases drawn at random, none of them an interstitial, by over 0.01 eV. That was Ni in TiN, by 0.06, which can leave its site in several directions. A metal's expansion is an estimate, corrected by the finer mesh's stress and a guessed stiffness, and can differ by 0.05 Å from its relaxed structure's.", "segregation_energy_on_the_lowest_site_found_in_the_fault's_own_layers_eV": {"r2SCAN": 0.133, "PBEsol": 0.12, "RPBE": 0.117, "r2SCAN in VASP": 0.133}, "agreement": "The methods agree on the sign. They span 0.016, or 13% of their mean size.", "lowest_site_near_the_fault": {"height_ang": -4.47, "segregation_energy_eV": {"r2SCAN": 0.07, "PBEsol": 0.065, "RPBE": 0.061, "r2SCAN in VASP": 0.068}}, "sites": [{"height_ang": 0.0, "segregation_energy_eV": {"r2SCAN": 0.36}, "r2SCAN": {"neighbours_ang": "6 Re at 1.985", "bader_charge_e": -0.34, "segregation_on_the_coarser_mesh_eV": 0.375}}, {"height_ang": 1.68, "segregation_energy_eV": {"r2SCAN": 0.49}, "r2SCAN": {"neighbours_ang": "3 Re at 1.816, 1 Re at 1.824, 3 Re at 3.216, 7 Re at 3.231, 2 Re at 3.235", "bader_charge_e": -0.46, "segregation_on_the_coarser_mesh_eV": 0.497}}, {"height_ang": -2.34, "segregation_energy_eV": {"r2SCAN": 0.133, "PBEsol": 0.12, "RPBE": 0.117, "r2SCAN in VASP": 0.133}, "r2SCAN": {"neighbours_ang": "3 Re at 1.942, 3 Re at 2.048", "bader_charge_e": -0.35, "segregation_on_the_coarser_mesh_eV": 0.152}}, {"height_ang": -4.47, "segregation_energy_eV": {"r2SCAN": 0.07, "PBEsol": 0.065, "RPBE": 0.061, "r2SCAN in VASP": 0.068}, "r2SCAN": {"neighbours_ang": "6 Re at 1.982", "bader_charge_e": -0.34, "segregation_on_the_coarser_mesh_eV": 0.067}}, {"height_ang": -10.66, "segregation_energy_eV": {"r2SCAN": 0.492}, "r2SCAN": {"neighbours_ang": "1 Re at 1.763, 3 Re at 1.803, 1 Re at 2.857, 4 Re at 3.194, 2 Re at 3.199, 3 Re at 3.250", "bader_charge_e": -0.45, "segregation_on_the_coarser_mesh_eV": 0.493}}, {"height_ang": -11.16, "role": "the reference", "stands_at_eV": 0.0, "r2SCAN": {"neighbours_ang": "3 Re at 1.985, 3 Re at 1.992", "bader_charge_e": -0.34}}], "relaxation_volume_at_the_reference_from_the_cell's_pressure_r2SCAN_ang3": 1.8, "clean_fault_r2SCAN": {"energy_mJ_per_m2": 201, "expansion_along_the_normal_ang": 0.01, "volume_for_each_site_ang3": 14.71}, "perfect_crystal_r2SCAN": {"space_group": "P6_3/mmc (194)", "unstrained_cell_to_which_the_indices_refer": {"a_ang": 2.759, "b_ang": 2.759, "c_ang": 4.461, "alpha": 90.0, "beta": 90.0, "gamma": 120.0}, "bulk_modulus_at_fixed_shape_and_sites_GPa": 387}, "structures_r2SCAN": {"about": "The atoms are those nearest the guest, in Å from it, with z along the fault's normal.", "cell_ang": [[8.276, -4.778, 0.0], [0.0, 9.557, 0.0], [-1.379, -0.796, 26.776]], "at_a_height_of_-2.34_ang": ["H 0.000 0.000 0.000", "Re -1.411 0.817 -1.054", "Re 0.002 -1.630 -1.054", "Re 1.415 0.817 -1.055", "Re 0.000 1.621 1.251", "Re 1.404 -0.811 1.251", "Re -1.405 -0.811 1.252", "Re -2.756 -1.591 -1.027", "Re 2.760 -1.591 -1.027", "Re 0.002 3.186 -1.027", "Re 2.755 1.591 1.234", "Re 0.000 -3.182 1.233", "Re -2.756 1.591 1.233", "Re 0.001 0.000 3.440", "Re -0.002 1.596 -3.234", "Re 1.381 -0.799 -3.234", "Re -1.384 -0.799 -3.234", "Re -2.763 3.191 -1.023", "Re 1.382 -3.989 -1.023", "Re 4.148 0.802 -1.024", "Re 2.768 3.191 -1.024", "Re -1.379 3.985 1.233", "Re 2.762 -3.187 1.233", "Re -2.763 -3.188 1.232", "Re -4.142 -0.798 1.232", "Re -1.381 -2.392 3.454", "Re 1.381 -2.392 3.455", "Re -2.762 0.000 3.454", "Re -1.381 2.392 3.455", "Re 1.382 2.393 3.455"], "at_the_reference": ["H 0.000 0.000 0.000", "Re -1.405 0.815 -1.139", "Re 0.003 -1.625 -1.139", "Re 1.410 0.814 -1.139", "Re -0.002 1.624 1.152", "Re 1.405 -0.814 1.152", "Re -1.409 -0.813 1.151", "Re -2.753 -1.590 -1.117", "Re 2.759 -1.589 -1.117", "Re 0.003 3.184 -1.117", "Re 2.754 1.590 1.128", "Re -0.002 -3.184 1.129", "Re -2.759 1.590 1.129", "Re -0.003 1.595 -3.334", "Re 1.380 -0.800 -3.334", "Re -1.385 -0.800 -3.333", "Re -1.381 0.800 3.346", "Re 0.002 -1.595 3.346", "Re 1.385 0.799 3.347", "Re -2.762 3.192 -1.114", "Re 1.384 -3.988 -1.114", "Re -1.383 3.988 1.126", "Re 2.763 -3.192 1.126", "Re 4.149 0.801 -1.114", "Re 2.769 3.192 -1.114", "Re -2.768 -3.192 1.126", "Re -4.148 -0.801 1.126", "Re 2.756 1.591 -3.337", "Re -0.003 -3.188 -3.338", "Re -2.762 1.592 -3.338"]}, "run_times": ["r²SCAN relaxation of the perfect crystal, in our DFT code (2 atoms): 23 s on 8 vCPUs (AMD EPYC).", "r²SCAN relaxation of a fault, with single points of it and of the perfect crystal, in our DFT code (12 atoms): 305 s on 16 vCPUs (AMD EPYC).", "a search of a guest's sites and forms on the learned potential PET-MAD (144 atoms): 60 s on 16 vCPUs (Intel Xeon).", "r²SCAN runs of the wide cell without a guest, in our DFT code, 2 runs (144 atoms): 293 to 672 s each on 16 vCPUs (AMD EPYC, AMD EPYC 9755).", "r²SCAN relaxation and single point of a guest at one site, in our DFT code, 6 runs (145 atoms): 2,807 to 8,537 s each on 16 vCPUs (AMD EPYC, Intel Xeon).", "PBEsol search for the perfect crystal's volume, in our DFT code (2 atoms): 11 s on 8 vCPUs (AMD EPYC).", "PBEsol single points on r²SCAN's structures, in our DFT code, 3 runs (145 atoms): 1,843 to 2,423 s each on 16 vCPUs (AMD EPYC, AMD EPYC 9755).", "RPBE search for the perfect crystal's volume, in our DFT code (2 atoms): 14 s on 8 vCPUs (AMD EPYC).", "RPBE single points on r²SCAN's structures, in our DFT code, 3 runs (145 atoms): 2,202 to 2,742 s each on 16 vCPUs (AMD EPYC 9755, Intel Xeon, Intel Xeon 6975P-C)."]}